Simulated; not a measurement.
{"series": "Selective deposition: Hf(NO₃)₄ [tetrakis(nitrato)hafnium] on a layer of SiMe₂(NMe₂)₂ [bis(dimethylamino)dimethylsilane] on each surface", "what_changes": "the surface", "about": "These values are gathered from the members' own records, and the series may have further members that aren't given here. A pair of members is compared in the methods that have both. The methods disagree on it if two put it in opposite orders, each by more than any stated margin, and it's otherwise too close to tell if one is within that margin. Signs are counted likewise. A percentage is null where the mean size is within the margin. Agreement between methods doesn't show that they're right.", "quantities": [{"quantity": "the whole precursor's adsorption energy on the full layer, in eV", "methods_and_checks": ["Plane-wave PAW DFT on slabs in the DFT code. Learned potentials proposed the structures, r²SCAN+rVV10 converged them, and any other method is a single point on those. Energies have no zero-point terms. Each member has the fastest of its searched reactions, by transition-state theory at 250 °C and 10 Pa, so the sort can change along the series. A product can fall back until its by-product leaves, or until a further step uses it up, which is assumed to take a second. An H atom that splits off an arriving molecule on a metal is assumed not to return. The layer is one packing in a small periodic cell, on an ideal slab, and a missing molecule repeats in every cell. A real layer has a range of gaps, and boundaries and dirt, and can spread aside to make room. A co-reactant can also change it, as by hydrolysing a silane's remaining ligands. So these numbers don't say whether a real film grows. No barrier in a layer has been checked against a measurement. Forty cases on layers were searched again, from another seed and with twice the effort. In r²SCAN+rVV10, 76 bound states moved by 0.06 eV on average (5% of the binding), and three were lower by 0.2 to 0.9 eV. 126 reactions' tops moved by 0.15 eV (13% of their mean distance from the gas's level): 12 were lower by 0.2 to 1.3 eV, and 14 higher by 0.2 to 1.0. So the fastest rate at 250 °C moved over a hundredfold on 17 of 75 faces. Both searches share their potentials and their rules for sites, and can miss the same path. These are calculated steps on ideal slabs, and no forecast of whether or where a film grows, even where the methods agree. A rule that we built on such steps called 22 of 50 published cases of selective deposition rightly (44%), where always saying “no selectivity” gets 25."], "members": [{"member": "amorphous HfO₂ with 6.7 OH per nm²", "r²SCAN+rVV10": -0.64, "rev-vdW-DF2": -0.46, "optB88-vdW": -0.8, "HSE06-D3(BJ)": -0.66}, {"member": "amorphous SiO₂ with 4.1 OH per nm²", "r²SCAN+rVV10": -0.55, "rev-vdW-DF2": -0.45, "optB88-vdW": -0.75, "HSE06-D3(BJ)": -0.52}, {"member": "bare Ru(0001)", "r²SCAN+rVV10": -2.82, "rev-vdW-DF2": -2.25, "optB88-vdW": -2.65}, {"member": "bare W(110)", "note": "It's held by a transfer of charge, with no bond, and so this depends on its coverage.", "r²SCAN+rVV10": -0.96, "rev-vdW-DF2": -0.88, "optB88-vdW": -1.14}], "agreement": {"margin": 0.1, "all methods": {"on_each_member's_sign": {"agree": 4, "disagree": 0}, "on_each_pair's_order": {"agree": 5, "disagree": 0, "too_close_to_tell": 1}}, "rev-vdW-DF2 against r²SCAN+rVV10": {"on_each_member's_sign": {"agree": 4, "disagree": 0}, "on_each_pair's_order": {"agree": 5, "disagree": 0, "too_close_to_tell": 1}, "mean_difference": 0.232, "mean_absolute_difference_as_percent_of_the_mean_size": 18.7, "mean_absolute_difference_in_changes_between_members_as_percent_of_their_mean_size": 21.7}, "optB88-vdW against r²SCAN+rVV10": {"on_each_member's_sign": {"agree": 4, "disagree": 0}, "on_each_pair's_order": {"agree": 5, "disagree": 0, "too_close_to_tell": 1}, "mean_difference": -0.0925, "mean_absolute_difference_as_percent_of_the_mean_size": 14.3, "mean_absolute_difference_in_changes_between_members_as_percent_of_their_mean_size": 15.8}, "HSE06-D3(BJ) against r²SCAN+rVV10": {"on_each_member's_sign": {"agree": 2, "disagree": 0}, "on_each_pair's_order": {"agree": 0, "disagree": 0, "too_close_to_tell": 1}, "mean_difference": 0.005, "mean_absolute_difference_as_percent_of_the_mean_size": 4.2, "mean_absolute_difference_in_changes_between_members_as_percent_of_their_mean_size": null}}}, {"quantity": "the energy of the fastest reaction's top on the full layer, from the reactants, in eV", "methods_and_checks": ["Plane-wave PAW DFT on slabs in the DFT code. Learned potentials proposed the structures, r²SCAN+rVV10 converged them, and any other method is a single point on those. Energies have no zero-point terms. Each member has the fastest of its searched reactions, by transition-state theory at 250 °C and 10 Pa, so the sort can change along the series. A product can fall back until its by-product leaves, or until a further step uses it up, which is assumed to take a second. An H atom that splits off an arriving molecule on a metal is assumed not to return. The layer is one packing in a small periodic cell, on an ideal slab, and a missing molecule repeats in every cell. A real layer has a range of gaps, and boundaries and dirt, and can spread aside to make room. A co-reactant can also change it, as by hydrolysing a silane's remaining ligands. So these numbers don't say whether a real film grows. No barrier in a layer has been checked against a measurement. Forty cases on layers were searched again, from another seed and with twice the effort. In r²SCAN+rVV10, 76 bound states moved by 0.06 eV on average (5% of the binding), and three were lower by 0.2 to 0.9 eV. 126 reactions' tops moved by 0.15 eV (13% of their mean distance from the gas's level): 12 were lower by 0.2 to 1.3 eV, and 14 higher by 0.2 to 1.0. So the fastest rate at 250 °C moved over a hundredfold on 17 of 75 faces. Both searches share their potentials and their rules for sites, and can miss the same path. These are calculated steps on ideal slabs, and no forecast of whether or where a film grows, even where the methods agree. A rule that we built on such steps called 22 of 50 published cases of selective deposition rightly (44%), where always saying “no selectivity” gets 25."], "members": [{"member": "amorphous HfO₂ with 6.7 OH per nm²", "note": "O–H* + Hf(NO₃)₄ → O–Hf(NO₃)₃* + HNO₃. Somewhere on its path other bonds changed too, or an inhibitor was pushed up.", "r²SCAN+rVV10": -1.18, "rev-vdW-DF2": -0.57, "optB88-vdW": -1.09, "HSE06-D3(BJ)": -0.84}, {"member": "amorphous SiO₂ with 4.1 OH per nm²", "note": "O–H* + Hf(NO₃)₄ → O–Hf(NO₃)₃* + HNO₃. Its top is a constrained structure, and no saddle.", "r²SCAN+rVV10": 0.13, "rev-vdW-DF2": 0.53, "optB88-vdW": 0.02, "HSE06-D3(BJ)": 0.47}, {"member": "bare Ru(0001)", "note": "Hf(NO₃)₄ → HfN₄O₁₂*, with its ring open. Somewhere on its path inhibitors have moved across the face, with no barrier calculated for that.", "r²SCAN+rVV10": -2.55, "rev-vdW-DF2": -2.04, "optB88-vdW": -2.45}, {"member": "bare W(110)", "note": "Hf(NO₃)₄ → HfN₄O₁₂*, with its ring open, where the product has changes beyond this equation (1 O parted from the Hf and 2 more N–O bonds parted). Its product has a HfN₃O₁₀ with no bond to the face or the layer. Whether that would stay wasn't calculated. Somewhere on its path other bonds changed too, or an inhibitor was pushed up.", "r²SCAN+rVV10": -2.81, "rev-vdW-DF2": -2.51, "optB88-vdW": -2.85}], "agreement": {"margin": 0.1, "all methods": {"on_each_member's_sign": {"agree": 3, "disagree": 0, "too_close_to_tell": 1}, "on_each_pair's_order": {"agree": 6, "disagree": 0}}, "rev-vdW-DF2 against r²SCAN+rVV10": {"on_each_member's_sign": {"agree": 4, "disagree": 0}, "on_each_pair's_order": {"agree": 6, "disagree": 0}, "mean_difference": 0.455, "mean_absolute_difference_as_percent_of_the_mean_size": 27.3, "mean_absolute_difference_in_changes_between_members_as_percent_of_their_mean_size": 10.2}, "optB88-vdW against r²SCAN+rVV10": {"on_each_member's_sign": {"agree": 3, "disagree": 0, "too_close_to_tell": 1}, "on_each_pair's_order": {"agree": 6, "disagree": 0}, "mean_difference": 0.01, "mean_absolute_difference_as_percent_of_the_mean_size": 5.1, "mean_absolute_difference_in_changes_between_members_as_percent_of_their_mean_size": 7.5}, "HSE06-D3(BJ) against r²SCAN+rVV10": {"on_each_member's_sign": {"agree": 2, "disagree": 0}, "on_each_pair's_order": {"agree": 1, "disagree": 0}, "mean_difference": 0.34, "mean_absolute_difference_as_percent_of_the_mean_size": 51.9, "mean_absolute_difference_in_changes_between_members_as_percent_of_their_mean_size": 0.0}}}, {"quantity": "the energy of the fastest reaction's top on the layer with one molecule missing, from the reactants, in eV", "methods_and_checks": ["Plane-wave PAW DFT on slabs in the DFT code. Learned potentials proposed the structures, r²SCAN+rVV10 converged them, and any other method is a single point on those. Energies have no zero-point terms. Each member has the fastest of its searched reactions, by transition-state theory at 250 °C and 10 Pa, so the sort can change along the series. A product can fall back until its by-product leaves, or until a further step uses it up, which is assumed to take a second. An H atom that splits off an arriving molecule on a metal is assumed not to return. The layer is one packing in a small periodic cell, on an ideal slab, and a missing molecule repeats in every cell. A real layer has a range of gaps, and boundaries and dirt, and can spread aside to make room. A co-reactant can also change it, as by hydrolysing a silane's remaining ligands. So these numbers don't say whether a real film grows. No barrier in a layer has been checked against a measurement. Forty cases on layers were searched again, from another seed and with twice the effort. In r²SCAN+rVV10, 76 bound states moved by 0.06 eV on average (5% of the binding), and three were lower by 0.2 to 0.9 eV. 126 reactions' tops moved by 0.15 eV (13% of their mean distance from the gas's level): 12 were lower by 0.2 to 1.3 eV, and 14 higher by 0.2 to 1.0. So the fastest rate at 250 °C moved over a hundredfold on 17 of 75 faces. Both searches share their potentials and their rules for sites, and can miss the same path. These are calculated steps on ideal slabs, and no forecast of whether or where a film grows, even where the methods agree. A rule that we built on such steps called 22 of 50 published cases of selective deposition rightly (44%), where always saying “no selectivity” gets 25."], "members": [{"member": "amorphous HfO₂ with 6.7 OH per nm²", "note": "O–H* + Hf(NO₃)₄ → O–Hf(NO₃)₃* + HNO₃. Its top is a constrained structure, and no saddle. Somewhere on its path other bonds changed too, or an inhibitor was pushed up.", "r²SCAN+rVV10": -1.76, "rev-vdW-DF2": -1.28, "optB88-vdW": -1.75, "HSE06-D3(BJ)": -1.62, "ωB97M-V": -1.9}, {"member": "amorphous SiO₂ with 4.1 OH per nm²", "note": "O–H* + Hf(NO₃)₄ → O–Hf(NO₃)₃* + HNO₃.", "r²SCAN+rVV10": -0.6, "rev-vdW-DF2": -0.33, "optB88-vdW": -0.76, "HSE06-D3(BJ)": -0.49}, {"member": "bare Ru(0001)", "note": "Hf(NO₃)₄ → HfN₄O₁₂*, with its ring open, where the product has changes beyond this equation (1 more N–O bond parted). It's taken to have no barrier, which DFT didn't test. Somewhere on its path other bonds changed too, or an inhibitor was pushed up."}, {"member": "bare W(110)", "note": "Hf(NO₃)₄ → HfN₄O₁₂*, with its ring open, where the product has changes beyond this equation (1 O parted from the Hf and 5 more N–O bonds parted). It's taken to have no barrier, which DFT didn't test. Its product has a NO with no bond to the face or the layer. Whether that would stay wasn't calculated. Somewhere on its path other bonds changed too, or an inhibitor was pushed up."}], "agreement": {"margin": 0.1, "all methods": {"on_each_member's_sign": {"agree": 2, "disagree": 0}, "on_each_pair's_order": {"agree": 1, "disagree": 0}}, "rev-vdW-DF2 against r²SCAN+rVV10": {"on_each_member's_sign": {"agree": 2, "disagree": 0}, "on_each_pair's_order": {"agree": 1, "disagree": 0}, "mean_difference": 0.375, "mean_absolute_difference_as_percent_of_the_mean_size": 31.8, "mean_absolute_difference_in_changes_between_members_as_percent_of_their_mean_size": 18.1}, "optB88-vdW against r²SCAN+rVV10": {"on_each_member's_sign": {"agree": 2, "disagree": 0}, "on_each_pair's_order": {"agree": 1, "disagree": 0}, "mean_difference": -0.075, "mean_absolute_difference_as_percent_of_the_mean_size": 7.2, "mean_absolute_difference_in_changes_between_members_as_percent_of_their_mean_size": 14.7}, "HSE06-D3(BJ) against r²SCAN+rVV10": {"on_each_member's_sign": {"agree": 2, "disagree": 0}, "on_each_pair's_order": {"agree": 1, "disagree": 0}, "mean_difference": 0.125, "mean_absolute_difference_as_percent_of_the_mean_size": 10.6, "mean_absolute_difference_in_changes_between_members_as_percent_of_their_mean_size": 2.6}}}]}